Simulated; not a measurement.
{"formula": "LaAg4Ga8", "space_group": "I4/mmm", "property": "orbital make-up of the electronic states", "method": {"name": "r²SCAN, with Löwdin's projections of the states", "program": "our DFT code", "known_error": "In our tests on 61 crystals, our DFT code and VASP agreed within 0.05 eV on a centre and 1 point on a share nine times in ten, but another choice of orbitals often changes a share by 10 to 60% of itself, and typically moves a centre by 0.1 eV, or by 0.3 for an early metal's d and 0.7 for a metal's p."}, "notes": ["Our DFT code projects the states on free atoms' orbitals, made orthogonal by Löwdin's method, and our own script averages over energy, so counts and shares are approximate.", "A shell's centre is the mean energy of the middle 80% of its filled states, over all its element's atoms, and its marks are the means around their 10% and 90% points. Its count includes its share of the bonds, so a formally empty shell has one too.", "Energies are from the Fermi level, and states are counted down to −12 eV, or −17 for La 5d, Ga 4s and Ga 4p. A shell may have gaps between its marks, so its centre is a mean and needn't be a level. Weight in a distant band can pull a mark far out, and the centre too.", "Densities of states are of both spins, and are converged to about 5%, except beside narrow peaks and in dips. Those at the Fermi level are averaged over about 0.1 eV, so beside a steep edge they take in its tail.", "The rest of the states lies in shells that aren't named, such as most elements' outer s, or in no orbital, as between the atoms. Most metals' empty p shells aren't projected on, so their neighbours' counts and shares take in part of that weight.", "The d shell of La is wide enough to take in part of the neighbours' states, so its weight in the filled states and at the Fermi level can be too high.", "The f shell of La is empty in the free atom, so its count is mixed in from other states, and its weight in the filled states and at the Fermi level depends much on the projection."], "structure": {"cell": {"a": 9.163, "c": 5.719}, "sites": [["La", "2a", 0, 0, 0], ["Ag", "8f", 0.25, 0.25, 0.25], ["Ga", "8i", 0.3562, 0, 0], ["Ga", "8j", 0.2879, 0.5, 0]], "relaxed_in": "r²SCAN", "starting_structure": "a guess, made by putting other elements into a structure that a learned potential had relaxed, and scaling its cell"}, "values": {"filled_shells": {"La 5d": {"electrons_per_atom": 2.3, "centre_eV": -2.52, "lower_mark_eV": -7.2, "upper_mark_eV": -0.4}, "La 4f": {"electrons_per_atom": 0.2, "centre_eV": -1.53, "lower_mark_eV": -5.6, "upper_mark_eV": -0.1}, "Ag 4d": {"electrons_per_atom": 9.7, "centre_eV": -5.66, "lower_mark_eV": -6.9, "upper_mark_eV": -4.3}, "Ga 4s": {"electrons_per_atom": 1.2, "centre_eV": -6.17, "lower_mark_eV": -9.7, "upper_mark_eV": -1.4}, "Ga 4p": {"electrons_per_atom": 2.1, "centre_eV": -3.82, "lower_mark_eV": -8.3, "upper_mark_eV": -0.8}}, "states_at_the_fermi_level_per_eV_per_atom": 0.31, "mean_states_per_eV_per_atom_in_ranges_from_the_fermi_level": {"−1.5 to 0 eV": 0.34, "−0.3 to 0 eV": 0.32, "0 to 0.3 eV": 0.3, "0 to 1.5 eV": 0.38}, "shares_at_the_fermi_level_percent": {"Ga 4p": 45, "Ga 4s": 23, "La 5d": 14, "Ag 4d": 6, "La 4f": 4, "the rest": 8}, "states_at_the_fermi_level_per_eV_per_atom_of_its_element": {"La 5d": 0.56, "La 4f": 0.14, "Ag 4d": 0.064, "Ga 4s": 0.12, "Ga 4p": 0.23}}, "ground_state": {"method": "r²SCAN", "program": "our DFT code", "energy_above_hull_meV_per_atom": 89, "magnetic_order": "none"}, "notes_on_the_results": {"notes": ["Within 1.5 eV of the Fermi level the density of states, per eV and atom and averaged over about 0.1 eV, is highest (0.53) at the upper end of that range. Within 1.5 eV of the Fermi level it is lowest (0.30) at −0.85 eV."]}, "run_times": {"this_property": ["Our DFT code, r²SCAN single point with density of states (13 atoms, 8×8×8 k-mesh, 14×14×14 k-mesh for the density of states): 55 s on 16 vCPUs (Intel Xeon)."]}}